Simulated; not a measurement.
{"formula": "Ba3SrIrO6", "space_group": "R-3c", "property": "a calculation that gave no result", "of": {"calculation": "magnetocrystalline anisotropy", "settings": {"functional": "r2SCAN", "self-consistent": false}}, "method": {"name": "magnetocrystalline anisotropy, for the crystal as relaxed in r²SCAN", "program": "dft"}, "notes": ["The remaining notes are on the crystal's structure and ground state.", "The magnetic orders were compared without spin–orbit coupling, which is strong on Ir, and can change which is lowest.", "r²SCAN can choose the wrong magnetic order, or give one to a crystal that really has none."], "caution": "The crystal's structure or ground state is in some doubt; see the notes after the results.", "structure": {"cell": {"a": 10.271, "c": 12.127}, "sites": [["Ba", "18e", 0.3638, 0, 0.25], ["Sr", "6a", 0, 0, 0.25], ["Ir", "6b", 0, 0, 0], ["O", "36f", 0.0198, 0.1721, 0.4]], "relaxed_in": "r²SCAN", "starting_structure": "a guess, made by putting other elements into another crystal's structure, and relaxing or resizing it with learned potentials"}, "ground_state": {"method": "r²SCAN", "program": "dft", "energy_above_hull_meV_per_atom": 0, "magnetic_order": "ferromagnetic", "kind_of_order_is_decided_in_this_method": false}, "notes_on_the_results": {"notes": ["The anisotropy is not settled, since second variation couldn't be solved, and self-consistent runs alone aren't made for an order of so low a symmetry. The finest k-mesh has 45 points, with a smearing of 0.05 eV.", "The remaining notes are on the crystal's structure and ground state.", "The magnetic order is undecided, since the lowest states are too close to rank with confidence.", "A distortion to a lower symmetry strains the crystal by up to 0.7% and shifts atoms by up to 0.04 Å, which is averaged out in the structure that is given.", "Without a U, the gap in r²SCAN of a compound with moments on an open d shell can be several times too narrow."]}, "run_times": {"this_calculation": ["r²SCAN single point with force-theorem magnetic anisotropy, stopped by an error (22 atoms, 45 k-points, spin-polarised): 59 s on 16 vCPUs (AMD EPYC).", "r²SCAN single point (22 atoms, 45 k-points, spin-polarised): 27 s on 16 vCPUs (AMD EPYC).", "pymatgen, Ewald sums of magnetic dipoles: 1 s on 4 vCPUs (Intel Xeon).", "Together these used 23 vCPU-minutes."]}}